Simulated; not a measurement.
{"formula": "VAt3", "space_group": "P6_3/mcm", "property": "relaxed structure and formation energy", "method": {"name": "r²SCAN+rVV10", "program": "our DFT code", "known_error": "On crystals of molecules or chains in our tests, it missed measured formation enthalpies by 0.07 eV per atom and volumes by 3% on average."}, "notes": ["DFT took every step of the relaxation. No distortion of lower symmetry was looked for, except any that an order of spins or orbitals brings, so the crystal may be unstable against one.", "The values with spin–orbit coupling rest on a further run, with no atom moved and the spins started along c. All the others leave it out. In our tests on six compounds, our DFT code and VASP differed by 0.01 eV per atom on average in the coupling's effect on the formation energy.", "The hull is built from a list of measured and predicted phases of these elements, in the same method. Most of those were relaxed by a learned potential and then loosely by DFT, which in a few left the potential's cell as it was.", "The states at the Fermi level are averaged over about 0.1 eV.", "Nearly all the compounds of At from which the hull is built are copies of like elements' compounds, so a missing competing phase is likelier than usual.", "Spin–orbit coupling, left out unless a result names it, is strong in At. In our r²SCAN tests it raised four astatides' formation energies by 0.2 eV per At atom, lowered KAtF₄'s by as much, and narrowed the astatides' gaps by up to 0.9 eV.", "Astatine has no stable isotope, so this crystal is radioactive.", "r²SCAN+rVV10 can give a metal moments that are too large, or that the real one lacks, and can choose the wrong order."], "caution": "Some of these results are doubtful; see the notes after them.", "structure": {"cell": {"a": 7.21, "c": 6.647}, "sites": [["V", "2b", 0, 0, 0], ["At", "6g", 0.3215, 0, 0.25]], "relaxed_in": "r²SCAN+rVV10", "before_relaxation": {"source": "a guess, made by putting other elements into another crystal's structure, with its cell estimated from like compounds, by learned potentials and a fit to DFT's volumes", "space_group": "P6_3/mcm", "cell": {"a": 7.512, "c": 6.785}, "sites": [["V", "2b", 0, 0, 0], ["At", "6g", 0.2798, 0, 0.25]]}}, "values": {"formation_energy_eV_per_atom": -0.439, "energy_above_hull_meV_per_atom": 11, "band_gap_eV": 0.0, "states_at_fermi_level_per_eV_per_atom": 0.85, "unenhanced_sommerfeld_coefficient_mJ_per_K2_per_mol_of_atoms": 2.01, "density_g_per_cm3": 7.56, "volume_Å3_per_atom": 37.41, "magnetic_order": "ferromagnetic", "kind_of_order_is_decided_in_this_method": true, "net_moment_μB_per_formula_unit": 2.0, "formation_energy_with_spin_orbit_eV_per_atom": -0.372, "band_gap_with_spin_orbit_eV": 0.0, "states_at_fermi_level_with_spin_orbit_per_eV_per_atom": 0.45, "dimensions_of_bonding": 1, "is_polar": false, "nearest_neighbours_Å": {"V–At": 2.85}, "neighbours": {"V": "6 At at 2.85 Å and 2 V at 3.32 Å [VAt₆ octahedron]", "At": "2 V at 2.85 Å (71° apart)"}, "lowest_mixture_of_other_formulas": [{"formula": "V3At8", "space_group": "R-3m", "share_of_atoms": 0.917, "formation_energy_eV_per_atom": -0.492, "structure_is_by_analogy": true}, {"formula": "At", "share_of_atoms": 0.083}], "energy_above_that_mixture_meV_per_atom": 11}, "notes_on_the_results": {"notes": ["The strongest bonds, judged by their lengths, form chains, and the shortest contact between those is At–At at 4.20 Å.", "The formation energy is relative to bcc V and solid At₂ (a calculated form, as the solid has never been made).", "Another structure of this formula, one built by analogy with a form of CrI₃, in space group P3_112, lies 9 meV per atom below the crystal. That structure has a formation energy of −0.449 eV per atom and 38.3 Å³ per atom, and is listed with 24 atoms in its primitive cell. On its own mesh of k-points, that structure's gap is 0.3 eV in r²SCAN+rVV10 (a full calculation may find another magnetic order, and a gap that differs by about 1 eV).", "Spin–orbit coupling's change in the states at the Fermi level is so large that it may come from a sharp peak in the density of states, and is then unreliable."]}, "run_times": {"relaxation_and_ground_state": ["Our DFT code, r²SCAN+rVV10 single point, 3 runs (8 atoms): from 27 s (6×6×6 k-mesh, light settings) to 59 s (6×6×6 k-mesh, spin-polarised, light settings) on 4 vCPUs (Intel Xeon), summing to 2.3 min.", "Our DFT code, r²SCAN+rVV10 single point, 5 runs (spin-polarised, light settings): from 16 s to 8.5 min (both of those: 16 atoms, 108 k-points) on 16 vCPUs, summing to 16 min.", "Our DFT code, r²SCAN+rVV10 relaxation, 6 runs (spin-polarised): from 3.0 min (16 atoms, 196 k-points, 2 steps) to 24 min (16 atoms, 192 k-points, 12 steps) on 16 vCPUs (Intel Xeon), summing to 58 min.", "Our DFT code, r²SCAN+rVV10 single point with band energies, 2 runs (8 atoms, 384 k-points, spin-polarised): 20 s (bands at 3 k-points) and 1.9 min (bands at 84 k-points) on 16 vCPUs.", "Our DFT code, r²SCAN+rVV10 single point with density of states (8 atoms, 80 k-points, 640-point k-mesh for the density of states, spin-polarised): 39 s on 16 vCPUs (Intel Xeon).", "Our DFT code, r²SCAN+rVV10+SOC single point with density of states (8 atoms, 80 k-points, 640-point k-mesh for the density of states): 7.3 min on 16 vCPUs (Intel Xeon).", "Together these used 23 vCPU-hours."]}}